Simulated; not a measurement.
{"formula": "SrB2O4", "space_group": "P2_1/c", "property": "Bader charges", "method": {"name": "r²SCAN, with Bader's analysis of the density", "program": "our DFT code", "known_error": "In our tests on over 100 crystals, our DFT code's and VASP's mean charges of an element differed by 0.01 e in the median, and by about 0.3 e at most, in perchlorates, where our DFT code's match a calculation with all the electrons."}, "notes": ["A Bader charge is not an oxidation state: in a salt it's usually smaller, and in an alloy it also counts how the atoms share the space.", "Our own script averages the atoms' charges, and gives any maximum of the density on a bond between two like atoms of a non-metal or metalloid to those atoms.", "The remaining notes are on the crystal's structure and ground state.", "The gap in r²SCAN is typically 20 to 30% too narrow, by our tests."], "structure": {"cell": {"a": 5.369, "b": 11.353, "c": 4.893, "beta": 108.97}, "sites": [["Sr", "4e", 0.1872, 0.1037, 0.3277], ["B", "4e", 0.2711, 0.7289, 0.8001], ["B", "4e", 0.4623, 0.5846, 0.5508], ["O", "4e", 0.1106, 0.7377, 0.9951], ["O", "4e", 0.2908, 0.0108, 0.8607], ["O", "4e", 0.3668, 0.6084, 0.7917], ["O", "4e", 0.4983, 0.69, 0.4071]], "relaxed_in": "r²SCAN", "starting_structure": "a guess, made by putting other elements into another crystal's structure, and relaxing or resizing it with learned potentials"}, "values": {"mean_charges_e": {"Sr": 1.67, "B": 2.42, "O": -1.63}, "mean_basin_volumes_Å3": {"Sr": 16.3, "B": 1.2, "O": 13.0}}, "ground_state": {"method": "r²SCAN", "program": "our DFT code", "energy_above_hull_meV_per_atom": 0, "magnetic_order": "none"}, "run_times": {"this_property": ["Our DFT code, r²SCAN single point with Bader charges (28 atoms, 140 k-points): 19 s on 16 vCPUs (AMD EPYC)."]}}